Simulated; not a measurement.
{"property": "local vibrational modes of a defect", "host": "orthorhombic Si₂N₂O", "formula": "Si2N2O", "defect": "P on a site of Si paired with P on a site of Si", "symbol": "P_Si–P_Si", "charge": "0", "space_group_of_the_host": "Cmc2_1", "series": ["Local modes of P on a site of Si paired with another defect, in orthorhombic Si₂N₂O", "Local modes of P_Si–P_Si in orthorhombic Si₂N₂O, by charge", "Local modes of P_Si–P_Si(0) across hosts"], "method": "Every value is calculated by DFT, and not measured, in the plane-wave PAW program VASP 6.6.1, and is in the meta-GGA r²SCAN unless it's under another method's name. The cell has 80 sites, on the lattice of r²SCAN in our DFT code, with one mean-value k-point, a cutoff of 500 eV and the PAW files N_GW_new, O_GW_new, P_GW and Si. Each run began with a rough one in PBEsol. The form and spin that it starts from were the lowest at this charge in HSE06, in a search of many sites, shapes and spins in our DFT code, on an earlier build, in which this charge is stable for some Fermi levels. That leaves out states whose carrier spreads into the host's bands. Such a search misses a lower form in about 4% of cases. r²SCAN relaxed that start, and moved the light atom (P#1) by ±0.02 Å along three axes. The other force constants began as the perfect supercell's in r²SCAN, with guessed springs for new bonds. Those that a local mode needs were then calculated, by further moves along it, until at least 95% of it lay along calculated moves. That analysis is by our own code. To compare methods, the screened hybrid HSE06 and the GGAs PBEsol and RPBE were each set to relax the defect in that cell, and to move it there along the highest of those modes, up to three (only the highest of a degenerate set), allowing for a small change in their shape. All keep that one lattice. Each method's own would change its values. There is no dispersion term, spin–orbit coupling, temperature or zero-point expansion of the lattice.", "lab_check": "For modes of heavier atoms, r²SCAN passed a check against 45 measured lines in semiconductors, with none in an oxide. It found no mode for one. Its harmonic values of the rest were 2.0% off on average and 9% at worst, and its changes between defects in one host were 8% off, with the right sign in 269 of the 270 that were over 3%. HSE06 was about 2% off, and PBEsol and RPBE 3 to 4% too low. Over both H and heavier atoms, 45 isotope shifts were 4.6% off. Most of the measured lines were read in abstracts, reviews and tables, and no mode in a gap of the host's bands was among them.", "known_error": "In 95 defects in oxides, nitrides and other crystals with wide gaps, a cell of about twice this size changed local modes by 0.5% on average and 2.6% at most, but for one that relaxed otherwise. A 2×2×2 k-mesh changed those of about 120 defects by 0.2% on average and 3% at most. Harder PAW files at 950 eV changed 115 defects' modes by 0.5% on average and 7% at most. Moving every atom changed three defects' by at most 0.2%. A mode near a band's edge can count as local in one cell and not in another, and one can be missed if it's weakly localised, above all in a gap, or if it lies mostly on a displaced neighbour. Under 1,000 cm⁻¹ HSE06's values, which come from its forces, are now and then rough. ", "definitions": "A local mode here lies outside the perfect crystal's phonon bands (over 1% above their top, or in a gap and 2.5% clear of them), and has at least 30% of its kinetic energy on the light atoms and their neighbours. The defect's other atoms may have modes of their own, which are given apart, and only where they were calculated and lie over 2% above the bands. The point group is that of the atoms within about 3 Å of the defect, to 0.05 Å. Modes that it makes degenerate are given as one, at their mean, since the cell's shape and its k-points can split them, and can lower the point group too. Wavenumbers are harmonic unless they're called anharmonic, and are for each element's commonest isotope. Whether a mode shows in infrared absorption or Raman scattering isn't calculated. A light atom's force constants and own wavenumbers are with every other atom held, along its three principal axes, and aren't lines of a spectrum. Its quartiles are those of the wavenumbers among which its kinetic energy along that axis is shared once all atoms move. Inside the host's bands these are rough, since they rest mostly on the perfect crystal's force constants, and are no sharp lines. A small v is a vacancy.", "structure_in_r²SCAN": {"shape": "One P lies between the sites, with 1 O at 1.61 Å and 2 N at 1.76 to 1.78 Å. One P lies on a 4-fold site of Si, with 3 N at 1.53 to 1.68 Å and 1 O at 1.58 Å. A 4-fold site of Si is empty, 1.21 Å from the P and 3.07 Å from the P. Those two atoms are 4.23 Å apart.", "point_group": "C1", "atoms_Å": {"P#1": "0.000 0.000 0.000", "N#2": "0.778 1.107 0.720", "O#3": "-1.561 0.213 0.137", "N#4": "0.343 -0.091 -1.627", "N#5": "0.281 -1.524 0.659", "P#6": "1.865 3.765 -0.474", "N#7": "0.877 1.317 -4.054"}, "largest_force_left_eV/Å": 0.003}, "electrons_in_r²SCAN": {"net_spin_μB": 0, "least_gap_within_one_spin_at_the_k_point_eV": 4.92, "energies_of_other_net_spins_above_it_unrelaxed_eV": {"2 μB": 4.29}}, "top_of_the_host's_phonon_bands_in_r²SCAN": "1209 cm⁻¹, from the force constants of a perfect cell of 160 sites. Those lack the long-range field of the longest longitudinal optical waves, which may lie higher, or in a gap. Without that field a gap among the optical bands can also close, and a mode in it then isn't listed.", "local_modes": [{"r²SCAN_wavenumber_cm⁻¹": 1311, "degeneracy": 1, "lies": "8% above the host's phonon bands", "motion": "It mainly stretches N#2–P#1.", "shares_of_its_kinetic_energy": {"N#2": 0.73, "P#1": 0.18}, "moves_for_a_longest_of_1": {"P#1": "-0.16 -0.23 -0.18", "N#2": "0.49 0.52 0.70", "O#3": "-0.05 -0.01 0.00"}, "changes_of_bonds_with_those_moves": {"P#1–N#2": 1.28, "P#1–N#4": -0.13}, "isotopes_in_r²SCAN": [{"change": "¹⁵N in place of ¹⁴N at N#2", "wavenumber_cm⁻¹": 1279, "shift_cm⁻¹": -32.0}], "by_method_cm⁻¹": {"r²SCAN": 1311, "HSE06": 1320, "PBEsol": 1279, "RPBE": 1271}, "methods'_range_as_%_of_their_mean": 3.8}, {"r²SCAN_wavenumber_cm⁻¹": 865, "degeneracy": 1, "lies": "in the gap between the host's phonon bands, from 768 to 890 cm⁻¹", "motion": "It's mostly a motion of other atoms, with under a tenth of its kinetic energy on P#1.", "shares_of_its_kinetic_energy": {"N#7": 0.29, "N#5": 0.2, "N#4": 0.12, "P#1": 0.08}, "moves_for_a_longest_of_1": {"P#1": "0.12 0.22 -0.25", "N#2": "-0.05 -0.11 0.15", "N#4": "-0.32 -0.13 0.53", "N#5": "-0.10 -0.44 0.69", "N#7": "0.11 -0.47 0.87"}, "changes_of_bonds_with_those_moves": {"P#1–N#2": -0.14, "P#1–N#4": -0.84, "P#1–N#5": 0.93}, "by_method_cm⁻¹": {"r²SCAN": 865, "HSE06": 876, "PBEsol": 859, "RPBE": 851}, "methods'_range_as_%_of_their_mean": 2.9}], "light_atoms_in_r²SCAN": [{"atom": "P#1", "neighbours_Å": {"N#2": 1.533, "O#3": 1.582, "N#4": 1.665, "N#5": 1.684}, "principal_axes": [{"axis": "-0.53 -0.66 -0.54", "force_constant_eV/Å²": 71.6, "own_wavenumber_cm⁻¹": 793, "quartiles_cm⁻¹": [340, 590, 990]}, {"axis": "-0.72 0.01 0.69", "force_constant_eV/Å²": 45.8, "own_wavenumber_cm⁻¹": 634, "quartiles_cm⁻¹": [330, 650, 730]}, {"axis": "0.45 -0.76 0.48", "force_constant_eV/Å²": 40.3, "own_wavenumber_cm⁻¹": 595, "quartiles_cm⁻¹": [330, 540, 710]}]}], "bonds_by_method_Å": {"P#1–N#2": {"r²SCAN": 1.533, "HSE06": 1.532, "PBEsol": 1.542, "RPBE": 1.546}}, "host_crystal": {"primitive_cell_Å": ["0.0000 0.0000 4.8559", "4.4423 2.7505 0.0000", "-4.4423 2.7505 0.0000"], "supercell_matrices": {"80 sites": [[0, 2, 0], [1, -1, -2], [-2, 1, 0]]}}, "run_times": ["r²SCAN relaxation, force constants and local modes, in VASP, in the small cell (80 atoms): 2,532 s on 16 vCPUs (AMD EPYC).", "HSE06 relaxation and displacements, in VASP, in the small cell (80 atoms): 1,136 s on 32 vCPUs (Intel Xeon).", "PBEsol relaxation and displacements, in VASP, in the small cell (80 atoms): 352 s on 16 vCPUs (Intel Xeon).", "RPBE relaxation and displacements, in VASP, in the small cell (80 atoms): 443 s on 16 vCPUs (AMD EPYC).", "r²SCAN single point at another spin, in VASP, in the small cell (80 atoms): 202 s on 16 vCPUs (AMD EPYC)."]}